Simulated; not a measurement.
{"subject": "Diffusion of Si along the Σ9 (114)[1-10] symmetric tilt boundary of Rh (fcc)", "series": ["Solutes and the host's own atoms diffusing along the Σ9 (114)[1-10] symmetric tilt boundary of Rh (fcc), in which the moving element changes", "Diffusion of Si along grain boundaries of Rh (fcc), in which the boundary changes", "Diffusion of Si along the Σ9 (114)[1-10] symmetric tilt boundary of metals, in which the host changes"], "method": "Plane-wave PAW r²SCAN, at a cutoff of 450 eV, with no spin–orbit coupling, zero-point energy, tunnelling or entropy. The periodic cell has 216 sites and one defect, 10.7 Å from its images. Its size is fixed, as are the atoms at its second boundary, 12.3 Å away. The perfect crystal's cell has 108 sites, and meshes that are about as dense. A learned potential proposed the defect's forms and the hops between them, some of several atoms at once, within about 4.5 Å of the boundary. An optimiser of ours then relaxed on r²SCAN's forces the forms that might be lowest, and the forms and saddles of the lowest routes, aiming at 0.03 eV/Å, on 4 k-points and with a Gaussian smearing of 0.25 eV. Those runs had no spin. It passed by those of the host's hops that the potential, corrected by the case's DFT results, put about 0.3 eV or more under their route's top. Hops in which atoms pass from site to site in a ring round the cell were left out. Each relaxed hop was traced from end to end, in steps that move no atom by more than about 1 Å, so a short one may have no points but its ends and its top. No frequencies were calculated. Each energy is a single point on 20 k-points, with a search for lower electronic states, extrapolated from a smearing of 0.15 eV. There the program solves a few k-points and interpolates to the rest, and the search's trials take a coarser mesh. The other methods are such single points on r²SCAN's deciding structures, on 20 k-points, scaled to their own volume of Rh: PBEsol (360 eV, lengths × 0.9943) and RPBE (360 eV, lengths × 1.0142). Lengths, charges and moments are r²SCAN's. A route is a chain of hops that carries Si on without end, at least partly along the named direction, and its migration barrier is its highest point over that defect's lowest form. A guest and its vacancy or extra atom travel together, within about half the cell's width, so routes on which they part are left out. Each activation energy counts from the lowest state in its own cell, so where the boundary binds the mover it can have a higher one than the crystal and still carry more. An activation energy adds the cost of forming that defect from the lowest state of Si in the same cell, with the host's atoms taken from or given to the perfect crystal.", "known_errors": "In random cases without a gap, a second search, twice as hard and on another potential, changed the easiest direction's value by 0.03 eV on average (2% of the mean value), and by over 0.1 eV in 4 of 32, and the other direction's by 0.02 eV on average (1% of the mean value), and by over 0.1 eV in 3 of 32. In tests, mostly of metals' grain boundaries, a new search in a cell of about twice the area changed the easiest direction's value by 0.15 eV on average (8% of the mean value), and by over 0.1 eV in 7 of 12, and the other direction's by 0.13 eV on average (6% of the mean value), and by over 0.1 eV in 3 of 11. One ordered boundary or interface at 0 K isn't a real one, which is more disordered and has many routes.", "lab_check": "This sort missed its lab check, of activation energies in metals. Differences between guests in one metal were off by 0.41 eV, or 148% of their measured size. Differences between metals' self-diffusion were off by 0.50 eV, or 54% of their measured size. Most guests' measurements are of the triple product, which includes segregation, and were compared with the route's top over the guest in the perfect crystal. The median of three of our higher-energy boundaries stood for a polycrystal. Each was taken in its easiest direction, though a real polycrystal needs the harder ones too.", "clean_boundary": {"method": "r²SCAN", "crystal": "fcc", "sigma": 9, "disorientation_deg": 38.94, "energy_J_m2": 1.258, "excess_volume_A": 0.16, "work_of_separation_J_m2": 4.35, "roomiest_hole_radius_A": 2.01, "roomiest_hole_radius_in_the_bulk_A": 1.9, "repeat_in_coincidence_cells": 1, "found_by": "A search of 1,774 trials on interatomic potentials, ranked by the learned PET-MAD, varied the grains' slide, the boundary's number of atoms and its repeat, at the crystal's composition. r²SCAN relaxed the lowest candidates, and this is the lowest of those that ended soundly, or the simplest that ties with it. Another form lies within 3% of its energy."}, "in_the_perfect_crystal": [{"defect": "Si on a site", "searched": {"PET-MAD": {"starts": 5, "forms": 1}, "r²SCAN": {"forms": 1}}, "forms": [{"form": "A", "Si": {"neighbours_A": {"Rh": [2.66, 2.66, 2.66, 2.66, 2.66, 2.66, 2.66, 2.66, 2.66, 2.66, 2.66, 2.66]}, "next_atom_beyond_those_A": 3.8, "Voronoi_volume_A3": 13.3, "from_the_nearest_Rh_site_A": 0.0, "Bader_charge_e": 0.66}, "over_the_lowest_form_eV": {"r²SCAN": 0.0}}], "lowest_form_over_the_lowest_state_of_Si_here_eV": {"r²SCAN": 0.0, "PBEsol": 0.0, "RPBE": 0.0}}, {"defect": "Si in place of Rh, with one Rh vacancy", "searched": {"PET-MAD": {"starts": 20, "forms": 5, "paths": 9}, "r²SCAN": {"forms": 1, "paths": 2}}, "forms": [{"form": "A", "Si": {"neighbours_A": {"Rh": [2.6, 2.6, 2.6, 2.6, 2.66, 2.66, 2.68, 2.68, 2.68, 2.68, 2.69]}, "next_atom_beyond_those_A": 3.75, "Voronoi_volume_A3": 14.1, "from_the_nearest_Rh_site_A": 0.04, "Bader_charge_e": 0.65}, "emptiest_Rh_site_before_it_was_emptied": {"neighbours_A": {"Rh": [2.69, 2.69, 2.69, 2.69, 2.69, 2.69, 2.69, 2.69, 2.69, 2.69, 2.69, 2.69]}, "next_atom_beyond_those_A": 3.8, "Voronoi_volume_A3": 13.7}, "nearest_atom_to_that_site_now_A": 2.61, "Si_to_that_A": 2.65, "over_the_lowest_form_eV": {"r²SCAN": 0.0}}], "lowest_form_over_the_lowest_state_of_Si_here_eV": {"r²SCAN": 1.71, "PBEsol": 1.93, "RPBE": 1.59}, "main_hops": [{"hop": 1, "between_forms": ["A", "A"], "atoms_that_move_A": [["Si", 2.61]], "Si_at_the_top": {"neighbours_A": {"Rh": [2.32, 2.32, 2.32, 2.32]}, "next_atom_beyond_those_A": 2.96, "Voronoi_volume_A3": 16.3, "Bader_charge_e": 1.23}, "top_over_its_two_ends_eV": {"r²SCAN": [0.42, 0.42]}, "top_over_the_lowest_form_eV": {"r²SCAN": 0.42}}, {"hop": 2, "between_forms": ["A", "A"], "atoms_that_move_A": [["Rh", 2.55]], "Rh_at_the_top": {"neighbours_A": {"Si": [2.28], "Rh": [2.44, 2.51, 2.71, 2.71, 2.72]}, "next_atom_beyond_those_A": 3.19, "Voronoi_volume_A3": 17.2, "Bader_charge_e": -0.29}, "top_over_its_two_ends_eV": {"r²SCAN": [1.15, 1.15]}, "top_over_the_lowest_form_eV": {"r²SCAN": 1.15}}], "lowest_route_in_any_direction": {"hops_in_a_repeat": 4, "repeat_A": 2.69, "highest_hop": 2, "migration_barrier_eV": {"r²SCAN": 1.15, "PBEsol": 1.31, "RPBE": 1.03}}}, {"defect": "Si as an interstitial, or on a site beside an interstitial Rh atom", "not_calculated": "The learned potential put this defect's forms, and any routes that it found, over 1 eV above another's."}], "at_the_boundary": [{"defect": "Si on a site", "searched": {"PET-MAD": {"starts": 26, "forms": 10}, "r²SCAN": {"forms": 4}}, "forms": [{"form": "A", "Si": {"height_A": 0.66, "neighbours_A": {"Rh": [2.49, 2.49, 2.52, 2.55, 2.55, 2.57, 2.62, 2.62, 2.75, 2.76, 3.07]}, "next_atom_beyond_those_A": 3.61, "Voronoi_volume_A3": 13.3, "from_the_nearest_Rh_site_A": 0.02, "Bader_charge_e": 0.79}, "over_the_lowest_form_eV": {"r²SCAN": 0.0}}, {"form": "B", "Si": {"height_A": 2.24, "neighbours_A": {"Rh": [2.49, 2.56, 2.59, 2.59, 2.59, 2.61, 2.61, 2.64, 2.64, 2.69, 2.7]}, "next_atom_beyond_those_A": 3.67, "Voronoi_volume_A3": 13.2, "from_the_nearest_Rh_site_A": 0.02, "Bader_charge_e": 0.75}, "over_the_lowest_form_eV": {"r²SCAN": 0.05}}, {"form": "C", "Si": {"height_A": 3.23, "neighbours_A": {"Rh": [2.48, 2.56, 2.56, 2.58, 2.58, 2.6, 2.6, 2.63, 2.65, 2.71, 2.71]}, "next_atom_beyond_those_A": 3.6, "Voronoi_volume_A3": 13.1, "from_the_nearest_Rh_site_A": 0.03, "Bader_charge_e": 0.75}, "over_the_lowest_form_eV": {"r²SCAN": 0.1}}], "lowest_form_over_the_lowest_state_of_Si_here_eV": {"r²SCAN": 0.0, "PBEsol": 0.0, "RPBE": 0.0}}, {"defect": "Si in place of Rh, with one Rh vacancy", "searched": {"PET-MAD": {"starts": 242, "forms": 213, "paths": 335}, "r²SCAN": {"forms": 10, "paths": 10, "further_tops_looked_at": 12}}, "forms": [{"form": "A", "Si": {"height_A": 0.73, "neighbours_A": {"Rh": [2.41, 2.46, 2.47, 2.48, 2.53, 2.54, 2.55, 2.6, 2.65]}, "next_atom_beyond_those_A": 3.19, "Voronoi_volume_A3": 13.2, "from_the_nearest_Rh_site_A": 0.13, "Bader_charge_e": 0.9}, "emptiest_Rh_site_before_it_was_emptied": {"height_A": 0.66, "neighbours_A": {"Rh": [2.57, 2.58, 2.58, 2.6, 2.63, 2.63, 2.69, 2.69, 2.71, 2.71, 3.01]}, "next_atom_beyond_those_A": 3.61, "Voronoi_volume_A3": 13.9}, "nearest_atom_to_that_site_now_A": 2.32, "Si_to_that_A": 2.78, "over_the_lowest_form_eV": {"r²SCAN": 0.0}}, {"form": "B", "Si": {"height_A": 0.3, "neighbours_A": {"Rh": [2.38, 2.46, 2.49, 2.55, 2.55, 2.56, 2.59]}, "next_atom_beyond_those_A": 2.9, "Voronoi_volume_A3": 14.2, "from_the_nearest_Rh_site_A": 0.39, "Bader_charge_e": 0.86}, "emptiest_Rh_site_before_it_was_emptied": {"height_A": 0.66, "neighbours_A": {"Rh": [2.57, 2.58, 2.58, 2.6, 2.63, 2.63, 2.69, 2.69, 2.71, 2.71, 3.01]}, "next_atom_beyond_those_A": 3.61, "Voronoi_volume_A3": 13.9}, "nearest_atom_to_that_site_now_A": 2.39, "Si_to_that_A": 2.42, "over_the_lowest_form_eV": {"r²SCAN": 0.42}}, {"form": "C", "Si": {"height_A": 0.01, "neighbours_A": {"Rh": [2.46, 2.49, 2.49, 2.53, 2.53, 2.58, 2.72, 2.76, 2.81, 2.93, 2.94]}, "next_atom_beyond_those_A": 3.54, "Voronoi_volume_A3": 13.7, "from_the_nearest_Rh_site_A": 0.1, "Bader_charge_e": 0.77}, "emptiest_Rh_site_before_it_was_emptied": {"height_A": 2.24, "neighbours_A": {"Rh": [2.57, 2.6, 2.62, 2.64, 2.64, 2.67, 2.67, 2.67, 2.67, 2.69, 2.69]}, "next_atom_beyond_those_A": 3.67, "Voronoi_volume_A3": 13.7}, "nearest_atom_to_that_site_now_A": 2.35, "Si_to_that_A": 2.6, "over_the_lowest_form_eV": {"r²SCAN": 0.49}}, {"form": "D", "Si": {"height_A": 0.19, "neighbours_A": {"Rh": [2.46, 2.46, 2.47, 2.47, 2.63, 2.67, 2.68, 2.73, 2.74, 2.79, 3.09]}, "next_atom_beyond_those_A": 3.52, "Voronoi_volume_A3": 13.8, "from_the_nearest_Rh_site_A": 0.19, "Bader_charge_e": 0.78}, "emptiest_Rh_site_before_it_was_emptied": {"height_A": 1.08, "neighbours_A": {"Rh": [2.57, 2.58, 2.58, 2.67, 2.67, 2.69, 2.69, 2.83, 2.83, 2.83, 2.83, 2.9]}, "next_atom_beyond_those_A": 3.63, "Voronoi_volume_A3": 14.1}, "nearest_atom_to_that_site_now_A": 2.39, "Si_to_that_A": 2.98, "over_the_lowest_form_eV": {"r²SCAN": 0.52}}, {"form": "E", "Si": {"height_A": 1.11, "neighbours_A": {"Rh": [2.54, 2.54, 2.57, 2.57, 2.57, 2.58, 2.71, 2.71, 2.88, 2.99, 2.99]}, "next_atom_beyond_those_A": 3.6, "Voronoi_volume_A3": 14.7, "from_the_nearest_Rh_site_A": 0.2, "Bader_charge_e": 0.72}, "emptiest_Rh_site_before_it_was_emptied": {"height_A": 2.24, "neighbours_A": {"Rh": [2.57, 2.6, 2.62, 2.64, 2.64, 2.67, 2.67, 2.67, 2.67, 2.69, 2.69]}, "next_atom_beyond_those_A": 3.67, "Voronoi_volume_A3": 13.7}, "nearest_atom_to_that_site_now_A": 2.38, "Si_to_that_A": 2.38, "over_the_lowest_form_eV": {"r²SCAN": 0.53}}, {"form": "F", "Si": {"height_A": 1.28, "neighbours_A": {"Rh": [2.46, 2.48, 2.51, 2.52, 2.54, 2.55, 2.56, 2.72, 2.75]}, "next_atom_beyond_those_A": 3.14, "Voronoi_volume_A3": 13.7, "from_the_nearest_Rh_site_A": 0.33, "Bader_charge_e": 0.8}, "emptiest_Rh_site_before_it_was_emptied": {"height_A": 0.06, "neighbours_A": {"Rh": [2.59, 2.59, 2.63, 2.63, 2.67, 2.67, 2.69, 2.69, 2.83, 2.83, 2.85, 2.85]}, "next_atom_beyond_those_A": 3.61, "Voronoi_volume_A3": 14.0}, "nearest_atom_to_that_site_now_A": 2.48, "Si_to_that_A": 3.13, "over_the_lowest_form_eV": {"r²SCAN": 0.54}}], "lowest_form_over_the_lowest_state_of_Si_here_eV": {"r²SCAN": 0.93, "PBEsol": 1.13, "RPBE": 0.88}, "main_hops": [{"hop": 1, "between_forms": ["D", "F"], "atoms_that_move_A": [["Si", 3.28]], "Si_at_the_top": {"height_A": 0.54, "neighbours_A": {"Rh": [2.29, 2.34, 2.34, 2.44, 2.59]}, "next_atom_beyond_those_A": 2.91, "Voronoi_volume_A3": 15.8, "Bader_charge_e": 1.18}, "top_over_its_two_ends_eV": {"r²SCAN": [0.37, 0.35]}, "top_over_the_lowest_form_eV": {"r²SCAN": 0.89}}, {"hop": 2, "between_forms": ["E", "F"], "atoms_that_move_A": [["Rh", 2.36]], "Rh_at_the_top": {"height_A": 1.16, "neighbours_A": {"Si": [2.3], "Rh": [2.52, 2.55, 2.7, 2.71, 2.72, 2.9]}, "next_atom_beyond_those_A": 3.08, "Voronoi_volume_A3": 17.2, "Bader_charge_e": -0.27}, "top_over_its_two_ends_eV": {"r²SCAN": [0.52, 0.52]}, "top_over_the_lowest_form_eV": {"r²SCAN": 1.06}}, {"hop": 3, "between_forms": ["one that isn't listed", "F"], "atoms_that_move_A": [["Rh", 2.9]], "Rh_at_the_top": {"height_A": 0.7, "neighbours_A": {"Si": [2.37], "Rh": [2.45, 2.5, 2.56, 2.72, 2.73, 2.76, 2.97, 3.01]}, "next_atom_beyond_those_A": 3.3, "Voronoi_volume_A3": 16.2, "Bader_charge_e": -0.18}, "top_over_the_lowest_form_eV": {"r²SCAN": 1.18}}, {"hop": 4, "between_forms": ["C", "B"], "atoms_that_move_A": [["Rh", 2.24]], "Rh_at_the_top": {"height_A": 1.21, "neighbours_A": {"Si": [2.33], "Rh": [2.45, 2.47, 2.7, 2.85, 2.86]}, "next_atom_beyond_those_A": 3.04, "Voronoi_volume_A3": 16.8, "Bader_charge_e": -0.21}, "top_over_its_two_ends_eV": {"r²SCAN": [0.74, 0.81]}, "top_over_the_lowest_form_eV": {"r²SCAN": 1.23}}], "lowest_route_along_[1-10]": {"hops_in_a_repeat": 7, "repeat_A": {"[1-10]": 2.69, "[22-1]": 0.0}, "highest_hop": 2, "migration_barrier_eV": {"r²SCAN": 1.06, "PBEsol": 1.21, "RPBE": 0.98}}, "lowest_route_along_[22-1]": {"hops_in_a_repeat": 20, "repeat_A": {"[1-10]": 2.68, "[22-1]": 11.4}, "highest_hop": 4, "migration_barrier_eV": {"r²SCAN": 1.23, "PBEsol": 1.33, "RPBE": 1.13}}}, {"defect": "Si as an interstitial, or on a site beside an interstitial Rh atom", "searched": {"PET-MAD": {"starts": 156, "forms": 32, "paths": 322}, "r²SCAN": {"forms": 8, "paths": 7, "further_tops_looked_at": 4}}, "forms": [{"form": "A", "Si": {"height_A": 2.5, "neighbours_A": {"Rh": [2.19, 2.19, 2.25, 2.29, 2.29, 2.34]}, "next_atom_beyond_those_A": 3.24, "Voronoi_volume_A3": 11.6, "from_the_nearest_Rh_site_A": 1.75, "Bader_charge_e": 1.78}, "over_the_lowest_form_eV": {"r²SCAN": 0.0}}, {"form": "B", "Si": {"height_A": 0.86, "neighbours_A": {"Rh": [2.18, 2.22, 2.22, 2.34, 2.34, 2.57]}, "next_atom_beyond_those_A": 2.87, "Voronoi_volume_A3": 11.6, "from_the_nearest_Rh_site_A": 1.28, "Bader_charge_e": 1.69}, "host_atoms_well_off_their_sites": 1, "over_the_lowest_form_eV": {"r²SCAN": 0.03}}, {"form": "C", "Si": {"height_A": 0.33, "neighbours_A": {"Rh": [2.15, 2.23, 2.23, 2.49, 2.49, 2.49, 2.56, 2.56]}, "next_atom_beyond_those_A": 3.07, "Voronoi_volume_A3": 11.3, "from_the_nearest_Rh_site_A": 1.33, "Bader_charge_e": 1.56}, "host_atoms_well_off_their_sites": 1, "over_the_lowest_form_eV": {"r²SCAN": 0.06}}, {"form": "D", "Si": {"height_A": 1.82, "neighbours_A": {"Rh": [2.17, 2.17, 2.21, 2.34, 2.34, 2.37]}, "next_atom_beyond_those_A": 3.23, "Voronoi_volume_A3": 11.7, "from_the_nearest_Rh_site_A": 1.67, "Bader_charge_e": 1.81}, "over_the_lowest_form_eV": {"r²SCAN": 0.07}}, {"form": "E", "Si": {"height_A": 2.84, "neighbours_A": {"Rh": [2.18, 2.18, 2.18, 2.48, 2.5, 2.51, 2.62]}, "next_atom_beyond_those_A": 3.29, "Voronoi_volume_A3": 12.4, "from_the_nearest_Rh_site_A": 1.53, "Bader_charge_e": 1.67}, "over_the_lowest_form_eV": {"r²SCAN": 0.23}}, {"form": "F", "Si": {"height_A": 3.56, "neighbours_A": {"Rh": [2.14, 2.22, 2.22, 2.22, 2.23]}, "next_atom_beyond_those_A": 2.74, "Voronoi_volume_A3": 11.2, "from_the_nearest_Rh_site_A": 1.4, "Bader_charge_e": 1.92}, "over_the_lowest_form_eV": {"r²SCAN": 0.24}}, {"form": "G", "Si": {"height_A": 2.2, "neighbours_A": {"Rh": [2.23, 2.3, 2.4, 2.41, 2.53, 2.58, 2.68, 2.76]}, "next_atom_beyond_those_A": 2.84, "Voronoi_volume_A3": 12.4, "from_the_nearest_Rh_site_A": 0.51, "Bader_charge_e": 1.3}, "Rh_atom_farthest_off_a_site": {"height_A": 0.1, "neighbours_A": {"Si": [2.23], "Rh": [2.33, 2.34, 2.51, 2.56, 2.63, 2.67, 2.7, 2.86]}, "next_atom_beyond_those_A": 3.37, "Voronoi_volume_A3": 12.7, "from_the_nearest_Rh_site_A": 1.56}, "Si_to_that_A": 2.23, "host_atoms_well_off_their_sites": 3, "over_the_lowest_form_eV": {"r²SCAN": 1.52}}], "lowest_form_over_the_lowest_state_of_Si_here_eV": {"r²SCAN": 1.52, "PBEsol": 1.83, "RPBE": 1.38}, "main_hops": [{"hop": 1, "between_forms": ["F", "E"], "atoms_that_move_A": [["Si", 1.73]], "Si_at_the_top": {"height_A": 2.98, "neighbours_A": {"Rh": [2.12, 2.21, 2.23, 2.31]}, "next_atom_beyond_those_A": 2.71, "Voronoi_volume_A3": 12.3, "Bader_charge_e": 1.72}, "top_over_its_two_ends_eV": {"r²SCAN": [0.21, 0.22]}, "top_over_the_lowest_form_eV": {"r²SCAN": 0.46}}, {"hop": 2, "between_forms": ["one that isn't listed", "C"], "atoms_that_move_A": [["Si", 2.42], ["Rh", 1.92], ["Rh", 1.35], ["Rh", 1.05]], "Si_at_the_top": {"height_A": 0.95, "neighbours_A": {"Rh": [2.14, 2.19, 2.32, 2.34, 2.37, 2.57, 2.65, 2.71]}, "next_atom_beyond_those_A": 3.02, "Voronoi_volume_A3": 11.5, "Bader_charge_e": 1.61}, "top_over_the_lowest_form_eV": {"r²SCAN": 1.93}}, {"hop": 3, "between_forms": ["G", "D"], "atoms_that_move_A": [["Si", 2.11], ["Rh", 1.73], ["Rh", 0.96]], "Si_at_the_top": {"height_A": 2.21, "neighbours_A": {"Rh": [2.15, 2.17, 2.35, 2.4, 2.43, 2.48, 2.6]}, "next_atom_beyond_those_A": 2.97, "Voronoi_volume_A3": 11.7, "Bader_charge_e": 1.55}, "top_over_its_two_ends_eV": {"r²SCAN": [0.41, 1.86]}, "top_over_the_lowest_form_eV": {"r²SCAN": 1.94}}], "lowest_route_along_[1-10]": {"hops_in_a_repeat": 2, "repeat_A": {"[1-10]": 2.69, "[22-1]": 0.0}, "highest_hop": 1, "migration_barrier_eV": {"r²SCAN": 0.46, "PBEsol": 0.5, "RPBE": 0.44}}, "lowest_route_along_[22-1]": {"hops_in_a_repeat": 10, "repeat_A": {"[1-10]": 2.69, "[22-1]": 11.4}, "highest_hop": 3, "migration_barrier_eV": {"r²SCAN": 1.94, "PBEsol": 2.12, "RPBE": 1.81}}}], "result": {"in the perfect crystal": {"carried_in_r²SCAN_by": "Si in place of Rh, with one Rh vacancy", "activation_energy_eV": {"r²SCAN": 2.86, "PBEsol": 3.24, "RPBE": 2.62}}, "along [1-10]": {"carried_in_r²SCAN_by": "Si as an interstitial, or on a site beside an interstitial Rh atom", "activation_energy_eV": {"r²SCAN": 1.98, "PBEsol": 2.33, "RPBE": 1.82}}, "along [22-1]": {"carried_in_r²SCAN_by": "Si in place of Rh, with one Rh vacancy", "activation_energy_eV": {"r²SCAN": 2.17, "PBEsol": 2.47, "RPBE": 2.01}}, "segregation_energy_eV_negative_if_bound": {"r²SCAN": -0.41, "PBEsol": -0.42, "RPBE": -0.4}, "easiest_top_over_the_lowest_state_in_the_perfect_crystal_eV": {"r²SCAN": 1.57, "PBEsol": 1.91, "RPBE": 1.43}, "easiest_direction_less_the_perfect_crystal_eV": {"r²SCAN": -0.88, "PBEsol": -0.91, "RPBE": -0.79}, "agreement": "The methods agree on the sign. In r²SCAN, PBEsol and RPBE the activation energy is lower along the boundary. They span 0.12 eV, or 13% of the largest.", "with_the_segregation_energy_counted": {"about": "That difference plus the segregation energy is the change in the activation energy of the flux of Si, while it's dilute and in equilibrium with the perfect crystal. A strongly bound one soon fills its sites, and then gains less.", "easiest_direction_less_the_perfect_crystal_eV": {"r²SCAN": -1.28, "PBEsol": -1.33, "RPBE": -1.19}, "agreement": "The methods agree on the sign. In r²SCAN, PBEsol and RPBE that flux has a lower activation energy along the boundary. They span 0.14 eV, or 11% of the largest."}, "log10_rates": {"about": "The common logarithm of (kT/h) exp(−E/kT), per second, with that activation energy as E. The prefactor is assumed, and entropies and correlation are left out, so it may be off by a few powers of ten.", "at_100_C": {"easiest direction": {"r²SCAN": -13.9, "PBEsol": -18.6, "RPBE": -11.7, "spread": 6.9}, "perfect crystal": {"r²SCAN": -25.7, "PBEsol": -30.9, "RPBE": -22.5, "spread": 8.4}}, "at_400_C": {"easiest direction": {"r²SCAN": -1.7, "PBEsol": -4.3, "RPBE": -0.5, "spread": 3.8}, "perfect crystal": {"r²SCAN": -8.3, "PBEsol": -11.1, "RPBE": -6.5, "spread": 4.6}}}}, "structures": {"of": "Si as an interstitial, or on a site beside an interstitial Rh atom, at the boundary, relaxed in r²SCAN", "cell_A": [[10.7498, 0.0, 0.0], [5.3749, 11.4019, 0.0], [0.0, 0.0, 24.5042]], "boundary_at_z_A": 12.25, "symbols": "Rh Rh Rh Rh Rh Rh Rh Rh Rh Rh Rh Rh Rh Rh Rh Rh Rh Rh Rh Rh Rh Rh Rh Rh Rh Rh Rh Rh Rh Rh Rh Rh Rh Rh Rh Rh Rh Rh Rh Rh Rh Rh Rh Rh Rh Rh Rh Rh Rh Rh Rh Rh Rh Rh Rh Rh Rh Rh Rh Rh Rh Rh Rh Rh Rh Rh Rh Rh Rh Rh Rh Rh Rh Rh Rh Rh Rh Rh Rh Rh Rh Rh Rh Rh Rh Rh Rh Rh Rh Rh Rh Rh Rh Rh Rh Rh Rh Rh Rh Rh Rh Rh Rh Rh Rh Rh Rh Rh Rh Rh Rh Rh Rh Rh Rh Rh Rh Rh Rh Rh Rh Rh Rh Rh Rh Rh Rh Rh Rh Rh Rh Rh Rh Rh Rh Rh Rh Rh Rh Rh Rh Rh Rh Rh Rh Rh Rh Rh Rh Rh Rh Rh Rh Rh Rh Rh Rh Rh Rh Rh Rh Rh Rh Rh Rh Rh Rh Rh Rh Rh Rh Rh Rh Rh Rh Rh Rh Rh Rh Rh Rh Rh Rh Rh Rh Rh Rh Rh Rh Rh Rh Rh Rh Rh Rh Rh Rh Rh Rh Rh Rh Rh Rh Rh Rh Rh Rh Rh Rh Rh Rh Rh Rh Rh Rh Rh Si", "lowest_form_A": [[0.67, 2.84, 0.06], [0.67, 10.68, 0.66], [0.67, 6.33, 1.08], [2.02, 1.38, 1.73], [0.67, 7.08, 22.78], [2.02, 0.63, 23.42], [2.02, 4.98, 23.85], [2.02, 8.54, 24.44], [3.36, 2.84, 0.06], [3.36, 10.68, 0.66], [3.36, 6.33, 1.08], [4.7, 1.38, 1.73], [3.36, 7.08, 22.78], [4.7, 0.63, 23.42], [4.7, 4.98, 23.85], [4.7, 8.54, 24.44], [6.05, 2.84, 0.06], [6.05, 10.68, 0.66], [6.05, 6.33, 1.08], [7.39, 1.38, 1.73], [6.05, 7.08, 22.78], [7.39, 0.63, 23.42], [7.39, 4.98, 23.85], [7.39, 8.54, 24.44], [8.73, 2.84, 0.06], [8.73, 10.68, 0.66], [8.73, 6.33, 1.08], [10.08, 1.38, 1.73], [8.73, 7.08, 22.78], [10.08, 0.63, 23.42], [10.08, 4.98, 23.85], [10.08, 8.54, 24.44], [2.02, 4.12, 2.22], [0.67, 8.62, 2.23], [0.68, 11.06, 3.18], [2.02, 6.62, 3.37], [0.67, 2.26, 3.83], [2.02, 9.16, 4.43], [0.67, 4.72, 4.63], [2.0, 0.36, 5.3], [0.68, 7.22, 5.62], [2.01, 2.85, 6.1], [0.68, 9.86, 6.6], [2.02, 5.32, 6.91], [0.66, 0.97, 7.6], [2.01, 7.93, 7.82], [0.66, 3.47, 8.34], [2.02, 10.45, 8.88], [0.66, 6.03, 9.04], [0.67, 8.45, 10.06], [1.73, 1.9, 10.17], [2.02, 4.4, 10.54], [0.68, 10.78, 11.19], [0.67, 6.38, 11.59], [0.67, 2.98, 12.31], [2.01, 8.54, 12.35], [2.02, 0.77, 12.9], [2.02, 5.14, 13.4], [0.67, 10.06, 13.97], [0.68, 7.3, 14.55], [2.02, 2.81, 14.54], [2.01, 0.37, 15.46], [0.68, 4.8, 15.68], [2.02, 9.16, 16.1], [0.67, 2.25, 16.73], [2.02, 6.7, 16.94], [0.67, 11.04, 17.59], [2.02, 4.19, 17.91], [0.68, 8.57, 18.4], [2.01, 1.53, 18.9], [0.67, 6.1, 19.2], [2.02, 10.44, 19.86], [0.67, 3.47, 20.08], [2.02, 7.98, 20.67], [0.67, 0.92, 21.14], [2.02, 5.36, 21.32], [2.02, 2.92, 22.27], [0.67, 9.83, 22.29], [4.7, 4.12, 2.22], [3.36, 8.62, 2.23], [3.36, 11.06, 3.19], [4.7, 6.62, 3.37], [3.36, 2.26, 3.83], [4.7, 9.16, 4.43], [3.36, 4.72, 4.64], [4.72, 0.36, 5.3], [3.36, 7.22, 5.63], [4.71, 2.85, 6.1], [3.36, 9.86, 6.62], [4.7, 5.32, 6.91], [3.36, 0.99, 7.46], [4.71, 7.93, 7.82], [3.36, 3.44, 8.41], [4.7, 10.45, 8.88], [3.36, 6.05, 9.04], [3.36, 8.46, 10.03], [4.99, 1.9, 10.17], [4.69, 4.4, 10.54], [3.36, 10.76, 11.19], [3.36, 6.42, 11.62], [3.36, 2.94, 12.25], [4.71, 8.54, 12.35], [4.7, 0.77, 12.9], [4.7, 5.14, 13.4], [3.36, 10.06, 13.97], [3.36, 7.31, 14.51], [4.7, 2.81, 14.54], [4.7, 0.37, 15.46], [3.36, 4.81, 15.67], [4.7, 9.16, 16.1], [3.36, 2.25, 16.73], [4.7, 6.7, 16.94], [3.36, 11.04, 17.59], [4.7, 4.19, 17.91], [3.36, 8.57, 18.39], [4.7, 1.53, 18.9], [3.36, 6.1, 19.2], [4.7, 10.44, 19.86], [3.36, 3.47, 20.08], [4.7, 7.98, 20.67], [3.36, 0.92, 21.14], [4.7, 5.36, 21.32], [4.7, 2.92, 22.27], [3.36, 9.83, 22.29], [7.39, 4.12, 2.22], [6.04, 8.62, 2.23], [6.04, 11.06, 3.18], [7.39, 6.62, 3.37], [6.05, 2.26, 3.83], [7.38, 9.16, 4.42], [6.05, 4.72, 4.63], [7.4, 0.36, 5.32], [6.04, 7.22, 5.62], [7.39, 2.84, 6.1], [6.04, 9.86, 6.6], [7.39, 5.32, 6.89], [6.06, 0.97, 7.6], [7.4, 7.91, 7.8], [6.06, 3.47, 8.34], [7.32, 10.35, 8.84], [6.06, 6.03, 9.04], [6.05, 8.45, 10.06], [7.46, 1.51, 9.99], [7.39, 4.28, 10.5], [6.04, 10.78, 11.19], [6.05, 6.38, 11.59], [6.05, 2.98, 12.31], [7.38, 8.43, 12.43], [7.39, 0.77, 12.9], [7.4, 5.13, 13.4], [6.04, 10.06, 13.97], [6.04, 7.3, 14.55], [7.4, 2.81, 14.54], [7.39, 0.37, 15.45], [6.04, 4.8, 15.68], [7.38, 9.16, 16.13], [6.05, 2.25, 16.73], [7.39, 6.7, 16.94], [6.04, 11.04, 17.59], [7.39, 4.19, 17.91], [6.04, 8.57, 18.4], [7.39, 1.53, 18.9], [6.04, 6.1, 19.2], [7.39, 10.44, 19.86], [6.05, 3.47, 20.08], [7.39, 7.98, 20.67], [6.05, 0.92, 21.14], [7.39, 5.36, 21.32], [7.39, 2.93, 22.27], [6.05, 9.83, 22.29], [10.08, 4.12, 2.22], [8.73, 8.62, 2.23], [8.73, 11.06, 3.19], [10.08, 6.62, 3.37], [8.73, 2.26, 3.84], [10.08, 9.16, 4.42], [8.73, 4.72, 4.63], [10.07, 0.36, 5.32], [8.73, 7.23, 5.61], [10.08, 2.84, 6.1], [8.73, 9.85, 6.59], [10.07, 5.32, 6.89], [8.74, 0.95, 7.58], [10.07, 7.91, 7.8], [8.74, 3.41, 8.38], [10.15, 10.35, 8.84], [8.73, 5.98, 9.03], [8.74, 8.37, 10.04], [10.0, 1.51, 10.01], [10.07, 4.28, 10.49], [8.73, 10.46, 11.48], [8.73, 6.33, 11.58], [8.73, 2.91, 12.24], [10.09, 8.43, 12.43], [10.08, 0.77, 12.9], [10.07, 5.13, 13.4], [8.73, 10.02, 14.05], [8.73, 7.29, 14.59], [10.07, 2.81, 14.54], [10.08, 0.37, 15.45], [8.73, 4.79, 15.68], [10.09, 9.16, 16.13], [8.73, 2.24, 16.73], [10.08, 6.7, 16.94], [8.73, 11.04, 17.59], [10.08, 4.19, 17.91], [8.73, 8.57, 18.4], [10.08, 1.53, 18.9], [8.73, 6.1, 19.2], [10.08, 10.44, 19.86], [8.73, 3.47, 20.08], [10.08, 7.98, 20.67], [8.73, 0.92, 21.14], [10.08, 5.36, 21.32], [10.08, 2.92, 22.27], [8.73, 9.83, 22.29], [3.36, 0.5, 9.75]], "top_of_the_easiest_route_A": [[0.67, 2.84, 0.06], [0.67, 10.68, 0.66], [0.67, 6.33, 1.08], [2.02, 1.38, 1.73], [0.67, 7.08, 22.78], [2.02, 0.63, 23.42], [2.02, 4.98, 23.85], [2.02, 8.54, 24.44], [3.36, 2.84, 0.06], [3.36, 10.68, 0.66], [3.36, 6.33, 1.08], [4.7, 1.38, 1.73], [3.36, 7.08, 22.78], [4.7, 0.63, 23.42], [4.7, 4.98, 23.85], [4.7, 8.54, 24.44], [6.05, 2.84, 0.06], [6.05, 10.68, 0.66], [6.05, 6.33, 1.08], [7.39, 1.38, 1.73], [6.05, 7.08, 22.78], [7.39, 0.63, 23.42], [7.39, 4.98, 23.85], [7.39, 8.54, 24.44], [8.73, 2.84, 0.06], [8.73, 10.68, 0.66], [8.73, 6.33, 1.08], [10.08, 1.38, 1.73], [8.73, 7.08, 22.78], [10.08, 0.63, 23.42], [10.08, 4.98, 23.85], [10.08, 8.54, 24.44], [2.01, 4.13, 2.21], [0.67, 8.62, 2.23], [0.67, 11.06, 3.18], [2.01, 6.62, 3.36], [0.67, 2.27, 3.82], [2.01, 9.17, 4.42], [0.66, 4.73, 4.62], [2.01, 0.39, 5.3], [0.66, 7.23, 5.59], [2.0, 2.87, 6.09], [0.66, 9.89, 6.58], [1.99, 5.33, 6.88], [0.66, 1.0, 7.55], [2.0, 7.95, 7.76], [0.66, 3.46, 8.37], [2.0, 10.5, 8.81], [0.66, 6.06, 9.03], [0.63, 8.52, 9.93], [2.0, 1.58, 9.91], [2.0, 4.28, 10.46], [0.64, 10.9, 11.07], [0.67, 6.48, 11.57], [0.64, 2.67, 12.08], [1.98, 8.83, 12.08], [2.0, 0.6, 12.96], [1.97, 4.74, 13.05], [0.66, 9.95, 14.05], [0.4, 7.33, 14.7], [2.01, 2.7, 14.48], [2.01, 0.29, 15.49], [0.68, 4.77, 15.59], [2.0, 9.13, 16.19], [0.68, 2.23, 16.69], [2.01, 6.66, 16.94], [0.67, 11.03, 17.62], [2.02, 4.18, 17.86], [0.67, 8.55, 18.43], [2.03, 1.56, 18.9], [0.67, 6.07, 19.2], [2.02, 10.43, 19.88], [0.67, 3.48, 20.06], [2.02, 7.97, 20.69], [0.67, 0.93, 21.14], [2.01, 5.36, 21.32], [2.02, 2.93, 22.27], [0.67, 9.83, 22.3], [4.7, 4.12, 2.21], [3.36, 8.62, 2.23], [3.36, 11.06, 3.18], [4.7, 6.62, 3.36], [3.36, 2.27, 3.83], [4.7, 9.17, 4.42], [3.35, 4.73, 4.62], [4.7, 0.39, 5.3], [3.35, 7.23, 5.59], [4.7, 2.86, 6.09], [3.35, 9.89, 6.58], [4.7, 5.33, 6.88], [3.35, 0.99, 7.55], [4.71, 7.95, 7.76], [3.35, 3.46, 8.36], [4.7, 10.5, 8.82], [3.35, 6.05, 8.96], [3.37, 8.51, 9.92], [4.68, 1.62, 9.92], [4.7, 4.31, 10.5], [3.36, 10.87, 11.07], [3.36, 6.39, 11.42], [3.35, 2.7, 12.09], [4.66, 8.61, 12.23], [4.7, 0.63, 12.96], [4.67, 5.0, 13.22], [3.35, 9.88, 14.07], [2.58, 7.06, 13.72], [4.69, 2.76, 14.46], [4.7, 0.32, 15.47], [3.34, 4.85, 15.54], [4.76, 9.26, 16.3], [3.36, 2.23, 16.68], [4.76, 6.63, 17.14], [3.35, 11.05, 17.63], [4.7, 4.16, 17.88], [3.34, 8.55, 18.45], [4.7, 1.53, 18.88], [3.35, 6.06, 19.23], [4.71, 10.43, 19.89], [3.36, 3.47, 20.07], [4.71, 7.97, 20.69], [3.36, 0.94, 21.14], [4.71, 5.36, 21.33], [4.7, 2.92, 22.27], [3.36, 9.83, 22.3], [7.39, 4.12, 2.21], [6.04, 8.62, 2.23], [6.04, 11.06, 3.18], [7.39, 6.62, 3.35], [6.04, 2.27, 3.82], [7.38, 9.17, 4.42], [6.04, 4.73, 4.62], [7.38, 0.39, 5.29], [6.05, 7.23, 5.59], [7.38, 2.86, 6.1], [6.04, 9.89, 6.58], [7.39, 5.33, 6.9], [6.04, 0.99, 7.55], [7.39, 7.94, 7.78], [6.04, 3.46, 8.38], [7.38, 10.49, 8.82], [6.04, 6.06, 9.02], [6.04, 8.51, 9.96], [7.38, 1.61, 9.93], [7.39, 4.33, 10.52], [6.03, 10.84, 11.11], [6.05, 6.44, 11.55], [6.04, 2.76, 12.13], [7.38, 8.62, 12.24], [7.38, 0.62, 12.94], [7.39, 4.98, 13.25], [6.03, 9.94, 14.03], [6.04, 7.18, 14.14], [7.38, 2.74, 14.46], [7.39, 0.3, 15.47], [6.04, 4.78, 15.58], [7.4, 9.11, 16.17], [6.04, 2.23, 16.68], [7.4, 6.65, 16.95], [6.08, 11.08, 17.66], [7.38, 4.17, 17.86], [6.08, 8.56, 18.46], [7.39, 1.54, 18.88], [6.1, 6.06, 19.27], [7.4, 10.44, 19.9], [6.04, 3.47, 20.07], [7.4, 7.97, 20.7], [6.05, 0.93, 21.14], [7.41, 5.34, 21.35], [7.39, 2.92, 22.27], [6.05, 9.83, 22.3], [10.07, 4.12, 2.21], [8.73, 8.62, 2.23], [8.73, 11.06, 3.18], [10.07, 6.62, 3.35], [8.73, 2.27, 3.82], [10.07, 9.17, 4.42], [8.73, 4.73, 4.63], [10.07, 0.39, 5.3], [8.72, 7.23, 5.59], [10.07, 2.87, 6.1], [8.72, 9.88, 6.58], [10.06, 5.34, 6.9], [8.72, 1.0, 7.55], [10.06, 7.94, 7.76], [8.73, 3.46, 8.39], [10.06, 10.5, 8.82], [8.73, 6.06, 9.05], [8.73, 8.51, 9.98], [10.07, 1.61, 9.92], [10.07, 4.34, 10.54], [8.73, 10.84, 11.11], [8.74, 6.46, 11.6], [8.73, 2.76, 12.13], [10.08, 8.62, 12.27], [10.05, 0.62, 12.97], [10.09, 5.1, 13.32], [8.72, 9.95, 14.04], [8.61, 7.25, 14.48], [10.08, 2.77, 14.45], [10.08, 0.32, 15.48], [8.73, 4.77, 15.6], [10.06, 9.15, 16.19], [8.73, 2.23, 16.68], [10.06, 6.66, 16.96], [8.74, 11.03, 17.62], [10.08, 4.17, 17.87], [8.74, 8.55, 18.43], [10.08, 1.55, 18.89], [8.74, 6.06, 19.2], [10.08, 10.43, 19.89], [8.73, 3.47, 20.06], [10.08, 7.97, 20.69], [8.73, 0.93, 21.14], [10.08, 5.36, 21.32], [10.08, 2.93, 22.27], [8.74, 9.83, 22.3], [14.77, 7.45, 15.23]]}, "run_times": ["search for forms and paths on the learned potential PET-MAD, 19 runs (107 to 217 atoms): 2 to 1,199 s each on 8 vCPUs (AMD EPYC, Intel Xeon).", "search for forms and paths on the learned potential PET-MAD, 2 runs (215 to 217 atoms): 2,548 to 5,770 s each on 16 vCPUs (AMD EPYC).", "force constants on the learned potential PET-MAD, from which DFT's optimiser starts, 19 runs (215 to 217 atoms): 60 to 297 s each on 8 vCPUs (AMD EPYC, Intel Xeon).", "r²SCAN relaxations of forms, paths and saddles in the DFT code, 23 runs (215 to 217 atoms): 24 to 152 s each on one H100.", "r²SCAN single point, with a search for lower electronic states, in the DFT code, 27 runs (107 to 217 atoms): 34 to 106 s each on one H100.", "PBEsol stresses of the perfect crystal, for its lattice, in the DFT code (1 atoms): 6 s on 16 vCPUs (AMD EPYC).", "PBEsol single point, with a search for lower electronic states, in the DFT code, 11 runs (215 to 217 atoms): 35 to 38 s each on one H100.", "RPBE stresses of the perfect crystal, for its lattice, in the DFT code (1 atoms): 5 s on 16 vCPUs (AMD EPYC).", "RPBE single point, with a search for lower electronic states, in the DFT code, 11 runs (215 to 217 atoms): 39 to 44 s each on one H100.", "r²SCAN single point, with a search for lower electronic states, in the DFT code, 2 runs (108 to 216 atoms): 39 to 89 s each on one H200.", "PBEsol single point, with a search for lower electronic states, in the DFT code (216 atoms): 39 s on one H200.", "RPBE single point, with a search for lower electronic states, in the DFT code (216 atoms): 42 s on one H200.", "r²SCAN relaxations of forms, paths and saddles in the DFT code, 4 runs (107 to 108 atoms): 261 to 552 s each on 8 vCPUs (AMD EPYC, Intel Xeon).", "PBEsol single point, with a search for lower electronic states, in the DFT code, 4 runs (107 to 108 atoms): 139 to 1,572 s each on 8 vCPUs (AMD EPYC, AMD EPYC 9755, Intel Xeon).", "RPBE single point, with a search for lower electronic states, in the DFT code, 4 runs (107 to 108 atoms): 259 to 553 s each on 8 vCPUs (AMD EPYC, Intel Xeon)."]}